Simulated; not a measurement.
{"property": "wetting of a surface by a metal: the energies of its first pseudomorphic layers", "metal": "Cu", "substrate": "bare WC(0001), ending in W", "series": ["Whole layers on bare WC(0001), ending in W, by the metal", "Whole layers of Cu, by the substrate"], "slab": "The slab was cut from the bulk crystal, with 7 atomic layers, and W outermost on both sides. The lowest 3 are held at the bulk's places. Its cell has 7 atoms.", "method": "Plane-wave PAW DFT, with a dipole correction, a 16×16 k-mesh and 0.15 eV of Gaussian smearing, from which the energies are extrapolated to none. r²SCAN+rVV10 (cutoff 450 eV) chose the structures. PBEsol (420 eV), rev-vdW-DF2 (420 eV) and RPBE (420 eV) relaxed those again wherever they give a value, with no wider search. All are on r²SCAN+rVV10's lattice. In the DFT code each final energy had a search for lower electronic states with collinear spins, which doesn't try every magnetic order. There is no spin–orbit, zero-point or thermal term, and no vibrations were calculated. The free atom is in each method's lowest state, which needn't be the real atom's.", "search": "Each layer has one atom in the face's smallest cell. It was relaxed from several symmetric places on each of the lowest stacks so far. Each method then relaxed the best again from a shifted start with no symmetry, while the other places may be saddles. The face's smallest cell allows nothing with a longer period, such as a slightly denser or looser layer, a dislocation, a ripple, or an alloy or antiferromagnetic order within a layer, any of which could lie lower. The clean face is unreconstructed too, which favours wetting where the real one reconstructs.", "definitions": "A layer's energy is the best stack's with it less the best without it, for each atom, over the unstrained bulk metal. If the first is negative, a whole layer is lower than large islands on this bare surface, so the metal wets it in equilibrium. If it's positive, this pseudomorphic layer alone doesn't wet.", "known_errors": "This method missed our own mark against measurements. In r²SCAN+rVV10 the first layer's sign gave the observed growth in 29 of 35 pairs, and wrongly said 'wets' in 1 and 'does not wet' in 5, while guessing that metals alone are wetted gets 29. Most of the latter misses are cobalt's. Real growth needn't be in equilibrium, and no nitride or carbide was among those pairs. On twelve of their own faces, metals' layers, which should be zero, were within 0.04 eV of it (about 1% of their cohesive energies). The smallest cell can hold a layer that isn't stable. ", "layers'_energies_over_the_bulk_metal_eV": {"layer 1": {"r²SCAN+rVV10": -0.09, "PBEsol": -0.15, "rev-vdW-DF2": -0.22, "RPBE": -0.24}, "layer 2": {"r²SCAN+rVV10": 0.08, "PBEsol": 0.11, "rev-vdW-DF2": 0.06, "RPBE": 0.02}, "layer 3": {"r²SCAN+rVV10": 0.3, "PBEsol": 0.29, "rev-vdW-DF2": 0.2, "RPBE": 0.13}}, "agreement_on_the_sign": {"layer 1": "all 4 methods agree", "layer 2": "too close to tell, as a value is within 0.04 eV of zero", "layer 3": "all 4 methods agree"}, "first_layer's_change_of_the_surface_energy_J_per_m2": {"r²SCAN+rVV10": -0.2, "PBEsol": -0.34, "rev-vdW-DF2": -0.49, "RPBE": -0.52}, "first_layer's_binding_against_free_atoms_eV": {"r²SCAN+rVV10": 4.23, "PBEsol": 4.23, "rev-vdW-DF2": 3.82, "RPBE": 3.28}, "free_atom's_unpaired_electrons": {"r²SCAN+rVV10": 1.0, "PBEsol": 1.0, "rev-vdW-DF2": 1.0, "RPBE": 1.0}, "bulk_metal_cohesive_energy_eV": {"r²SCAN+rVV10": 4.14, "PBEsol": 4.08, "rev-vdW-DF2": 3.6, "RPBE": 3.04}, "in_r²SCAN+rVV10": {"surface_cell_ang": [[2.518, 1.454], [-2.518, 1.454]], "bulk_metal": "fcc, with a = 3.561 Å", "principal_strains_of_the_layers_percent": {"against its own fcc (111)": [15.5, 15.5]}, "clean_slab": {"work_function_eV": 5.12}, "with 1 layer": {"neighbours_beneath_from_the_first_layer_up": ["3 W at 2.63 Å, and straight above C at a depth of 3.41 Å"], "top_layer's_other_places_over_this_one_eV": {"3 W at 2.67 Å": 0.2}, "bader_charges_from_the_first_layer_up_e": [-0.22], "Hirshfeld_moments_from_the_first_layer_up_muB": [0.0], "top_layer's_d_band_centre_within_-10_to_8_eV_of_the_Fermi_level_eV": -2.63, "work_function_eV": 4.64, "atoms_ang": ["W 0.000 0.000 2.000", "C -0.839 1.454 3.416", "W 0.000 0.000 4.833", "C -0.839 1.454 6.249", "W 0.000 0.000 7.668", "C -0.839 1.454 9.091", "W 0.000 0.000 10.476", "Cu 1.678 0.000 12.503"]}, "with 2 layers": {"neighbours_beneath_from_the_first_layer_up": ["3 W at 2.65 Å, and straight above C at a depth of 3.42 Å", "3 Cu at 2.42 Å"], "bader_charges_from_the_first_layer_up_e": [-0.19, -0.04], "Hirshfeld_moments_from_the_first_layer_up_muB": [0.0, 0.0], "top_layer's_d_band_centre_within_-10_to_8_eV_of_the_Fermi_level_eV": -2.38, "work_function_eV": 3.9, "atoms_ang": ["W 0.000 0.000 2.000", "C -0.839 1.454 3.416", "W 0.000 0.000 4.833", "C -0.839 1.453 6.256", "W 0.000 -0.001 7.667", "C -0.840 1.452 9.103", "W 0.000 -0.002 10.469", "Cu 1.678 -0.002 12.519", "Cu 3.356 -0.002 14.259"]}, "with 3 layers": {"neighbours_beneath_from_the_first_layer_up": ["3 W at 2.66 Å, and straight above C at a depth of 3.43 Å", "3 Cu at 2.49 Å", "3 Cu at 2.44 Å, and straight above W at a depth of 5.67 Å"], "bader_charges_from_the_first_layer_up_e": [-0.19, 0.01, -0.03], "Hirshfeld_moments_from_the_first_layer_up_muB": [0.0, 0.0, 0.0], "top_layer's_d_band_centre_within_-10_to_8_eV_of_the_Fermi_level_eV": -2.08, "work_function_eV": 4.56, "atoms_ang": ["W 0.000 0.000 2.000", "C -0.839 1.454 3.416", "W 0.000 0.000 4.833", "C -0.839 1.454 6.252", "W 0.000 0.000 7.668", "C -0.838 1.453 9.098", "W 0.001 0.000 10.472", "Cu 1.680 0.000 12.530", "Cu 3.358 0.000 14.369", "Cu 5.037 0.000 16.140"]}}, "run_times": ["r²SCAN+rVV10 relaxation of a clean slab (7 atoms): 46 s on 16 vCPUs (AMD EPYC).", "r²SCAN+rVV10 relaxation of whole layers, with the search for lower states, in the DFT code, 22 runs (8 to 10 atoms): 82 to 682 s each on 8 vCPUs (AMD EPYC, Intel Xeon).", "r²SCAN+rVV10 relaxation of whole layers from a shifted start, with no symmetry, in the DFT code, 3 runs (8 to 10 atoms): 26 to 36 s each on 8 vCPUs (AMD EPYC).", "PBEsol relaxation of a clean slab (7 atoms): 4 s on 16 vCPUs (AMD EPYC).", "PBEsol relaxation of whole layers, with the search for lower states, in the DFT code, 3 runs (8 to 10 atoms): 42 to 54 s each on 8 vCPUs (AMD EPYC).", "PBEsol relaxation of whole layers from a shifted start, with no symmetry, in the DFT code, 3 runs (8 to 10 atoms): 15 to 34 s each on 8 vCPUs (AMD EPYC, Intel Xeon).", "rev-vdW-DF2 relaxation of a clean slab (7 atoms): 7 s on 16 vCPUs (AMD EPYC).", "rev-vdW-DF2 relaxation of whole layers, with the search for lower states, in the DFT code, 3 runs (8 to 10 atoms): 49 to 66 s each on 8 vCPUs (AMD EPYC).", "rev-vdW-DF2 relaxation of whole layers from a shifted start, with no symmetry, in the DFT code, 3 runs (8 to 10 atoms): 20 to 25 s each on 8 vCPUs (AMD EPYC).", "RPBE relaxation of a clean slab (7 atoms): 4 s on 16 vCPUs (AMD EPYC).", "RPBE relaxation of whole layers, with the search for lower states, in the DFT code, 3 runs (8 to 10 atoms): 44 to 84 s each on 8 vCPUs (AMD EPYC).", "RPBE relaxation of whole layers from a shifted start, with no symmetry, in the DFT code, 3 runs (8 to 10 atoms): 18 to 22 s each on 8 vCPUs (AMD EPYC).", "r²SCAN+rVV10 single point of a clean slab, with the search for lower states, in the DFT code (7 atoms): 42 s on 16 vCPUs (AMD EPYC).", "r²SCAN+rVV10 states of a free atom in the DFT code (1 atoms): 31 s on 8 vCPUs (AMD EPYC).", "r²SCAN+rVV10 relaxation of a bulk metal in the DFT code (1 atoms): 8 s on 8 vCPUs (AMD EPYC).", "PBEsol single point of a clean slab, with the search for lower states, in the DFT code (7 atoms): 22 s on 16 vCPUs (AMD EPYC).", "PBEsol states of a free atom in the DFT code (1 atoms): 11 s on 8 vCPUs (AMD EPYC).", "PBEsol relaxation of a bulk metal in the DFT code (1 atoms): 7 s on 8 vCPUs (AMD EPYC).", "rev-vdW-DF2 single point of a clean slab, with the search for lower states, in the DFT code (7 atoms): 25 s on 16 vCPUs (AMD EPYC).", "rev-vdW-DF2 states of a free atom in the DFT code (1 atoms): 23 s on 8 vCPUs (AMD EPYC).", "rev-vdW-DF2 relaxation of a bulk metal in the DFT code (1 atoms): 8 s on 8 vCPUs (AMD EPYC).", "RPBE single point of a clean slab, with the search for lower states, in the DFT code (7 atoms): 21 s on 16 vCPUs (AMD EPYC).", "RPBE states of a free atom in the DFT code (1 atoms): 11 s on 8 vCPUs (AMD EPYC).", "RPBE relaxation of a bulk metal in the DFT code (1 atoms): 6 s on 8 vCPUs (AMD EPYC)."]}